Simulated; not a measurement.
{"material": "F-43m BP(110) on I4mm BaSrTi₂O₆(100) [perovskite (110)]", "family": "junctions of semiconductors and insulators", "design": {"substrate": "BaSrTi2O6", "film": "BP", "fit": 1}, "method": "One abrupt interface between two stoichiometric slabs in vacuum, at 0 K, with the film strained to the substrate. Indices are on the axes of each space group's standard setting. Each crystal was relaxed beforehand in r²SCAN+rVV10 in VASP. The learned potential PET-MAD ranked its faces and endings, and with D3 chose the arrangement, and but for magnetic metals and some other magnets set the film's thinning and inner displacements and each slab's far face, which DFT holds as they are. r²SCAN+rVV10 in our DFT code (PAW, 480 eV, dipole correction) relaxed up to 6 Å on each side of the interface, and the same atoms of each slab alone, for up to three pairs of endings. The values are those of the pair with the highest work of separation less the cost of its two cuts, which is the potential's less what the bare slabs gain in DFT. Band edges are those of the unstrained bulk crystals in HSE06, plus any spin–orbit shift from r²SCAN in VASP, lined up by the atoms' potentials in each slab's middle, and followed to the interface along any field there.", "check_against_measurements": {"summary": "The valence offsets were compared with published measurements on 103 pairs, whatever face was measured, and the conduction offsets on 40, many of them derived from measured gaps. They were 0.91 and 0.93 eV off (root mean square). Half of the valence offsets were within 0.38 eV, but 19 missed by over 1 eV, and the worst by 3.9 eV. Sorted afterwards, those with a face that is said to be made neutral by a partly filled plane, or with a warning of a field, did no better than predicting no change, and those with a gap of over 6 eV were about 1.2 eV off. The work and the dipole are unchecked. About a fifth of the library was added after this comparison: most of its magnets, ordered alloys and semimetals, every crystal of over 24 atoms, and those with Pr, Nd or a noble gas.", "properties": {"valence offset": {"bar": "missed, with a mean error in a change of 0.92 eV, against a bar of 0.35 and 1.76 for predicting no change", "least_change_taken_as_resolved": "0.95 eV"}, "conduction offset": {"bar": "missed, with a mean error in a change of 0.70 eV, against a bar of 0.35 and 1.42 for predicting no change", "least_change_taken_as_resolved": "0.95 eV"}}}, "known_limit": "Our DFT code often warns that a k-mesh, which is shifted off Γ, lacks the crystal's symmetry. For 107 bulk crystals with that warning, the HSE06 gaps were within 0.1 eV of VASP's. Its effect on the slabs is untested.", "warnings": ["BaSrTi₂O₆ is a small ordered cell, which stands for a crystal whose mixed atoms are usually disordered. Its gap and band edges may differ from a random one's by a few tenths of an eV.", "Nothing tests how far the two crystals would react in time, or whether this interface could be grown. Other faces, endings or oxygen contents can give very different values."], "caution": "Some of these results are doubtful; see the notes after them.", "substrate": {"formula": "BaSrTi2O6", "space_group": "I4mm", "lattice_lengths_A": [5.577, 5.577, 7.928], "face": "(100)", "cells_in_the_ending": 1, "outer_planes_before_relaxing": "O₂, BaSrTi₂O₂ at 1.4 Å, O₄ at 2.8 Å (the cut goes through a plane of O₄, and leaves it partly filled, with O₂)", "on_the_relaxed_bare_face": "each element's outermost atom lies at a depth of 0.0 Å for O, 0.9 Å for Ba, 1.1 Å for Sr and 1.2 Å for Ti", "hse06_gap_eV": 3.31, "r2scan_rvv10_gap_without_spin_orbit_coupling_eV": 2.23, "spin_orbit_coupling_included": true, "bare_ionisation_energy_eV": 7.02, "bare_electron_affinity_eV": 3.72}, "film": {"formula": "BP", "space_group": "F-43m", "lattice_lengths_A": [4.527, 4.527, 4.527], "face": "(110)", "cells_in_the_ending": 1, "outer_planes_before_relaxing": "BP, BP at 1.6 Å", "on_the_relaxed_bare_face": "each element's outermost atom lies at a depth of 0.0 Å for P and 0.5 Å for B", "note": "The lattice lengths are the unstrained crystal's, and the bare levels the strained film's.", "hse06_gap_eV": 1.95, "r2scan_rvv10_gap_without_spin_orbit_coupling_eV": 1.38, "spin_orbit_coupling_included": false, "bare_ionisation_energy_eV": 6.16, "bare_electron_affinity_eV": 4.21}, "fit": "3 cells of BP(110) on 1 of BaSrTi₂O₆(100), with [1-1-2] along [010], in 44.2 Å² and 154 atoms; the film is strained by +1.1% and +0.6% in the plane and −0.1% along its normal", "values": {"valence_offset_eV": 2.75, "conduction_offset_eV": 1.4, "work_of_separation_J_per_m2": 1.7, "shortest_distance_across_A": 1.46, "interface_dipole_eV": 1.89, "alignment": "staggered (type II), with the lower conduction edge in BaSrTi₂O₆ and the higher valence edge in BP"}, "standard_errors": {"valence_offset_eV": 0.2, "conduction_offset_eV": 0.2, "interface_dipole_eV": 0.2}, "definitions": {"valence_offset_eV": "The film's valence edge less the substrate's.", "conduction_offset_eV": "The film's conduction edge less the substrate's.", "work_of_separation_J_per_m2": "The energy to part the interface into two relaxed slabs, with the film still strained.", "shortest_distance_across_A": "The shortest distance between an atom of the substrate and one of the film.", "interface_dipole_eV": "How far joining raises the film's levels against the substrate's, from where a common vacuum level puts them.", "standard_errors": "Rough allowances for tied endings, a field in a slab, charge in r²SCAN's bands or a semimetal's gap on the k-mesh. They aren't statistical, and leave out the method's own error."}, "search": ["the learned potential PET-MAD, with D3's dispersion, relaxed 32 placings, and has a work of separation of 1.73 J/m² for this one", "BaSrTi₂O₆ ends, before relaxing and in one cell of its face, in O₂, BaSrTi₂O₂ at 1.4 Å, O₄ at 2.8 Å (the cut goes through a plane of O₄, and leaves it partly filled, with O₂)", "BP ends, before relaxing and in one cell of its face, in BP, BP at 1.6 Å", "BaSrTi₂O₆'s indices are on its ordered cell's axes, and its (100) is the (110) face of its parent perovskite"], "other_endings": [], "bonding": "shortest distance across 1.46 Å (B–O, the film's atom first); contacts within 1.17 times their covalent radii and 0.7 Å of both atoms' shortest: B–O 4.5 per nm² at 1.46–1.47 Å, P–Ti 4.5 per nm² at 2.80 Å, P–Sr 2.3 per nm² at 2.85 Å, P–Ba 2.3 per nm² at 3.10 Å", "structure": {"cell_A": [[5.577, 0.0, 0.0], [0.0, 7.928, 0.0], [0.0, 0.0, 56.0]], "symbols": "O O Ba Sr Ti Ti O O O O O O Ba Sr Ti Ti O O O O O O Ba Sr Ti Ti O O O O O O Ba Sr Ti Ti O O O O O O Ba Sr Ti Ti O O O O O O Ba Sr Ti Ti O O O O O O Ba Sr Ti Ti O O O O B P B P B P B P B P B P B P B P B P B P B P B P B P B P B P B P B P B P B P B P B P B P B P B P B P B P B P B P B P B P B P B P B P B P B P B P B P B P B P B P B P B P", "substrate_atoms": 70, "positions_from_the_learned_potential_A": [[1.21, 2.05, 7.38], [4.34, 5.78, 7.38], [5.57, 7.88, 8.3], [5.55, 3.92, 8.55], [3.04, 5.9, 8.54], [2.51, 1.96, 8.54], [2.77, 7.87, 8.42], [2.8, 3.89, 8.53], [4.06, 5.95, 10.03], [1.21, 5.86, 9.73], [1.5, 1.87, 10.03], [4.34, 1.91, 9.75], [2.77, 3.93, 11.3], [2.8, 7.92, 11.29], [5.52, 1.98, 11.26], [0.05, 5.98, 11.26], [5.57, 3.87, 11.26], [0.02, 7.84, 11.27], [1.4, 1.91, 12.66], [4.18, 1.91, 12.66], [4.19, 5.87, 12.67], [1.39, 5.87, 12.67], [0.0, 7.89, 14.06], [0.0, 3.95, 14.06], [2.79, 5.95, 14.06], [2.79, 1.98, 14.06], [2.79, 7.84, 14.06], [2.79, 3.88, 14.06], [4.19, 5.87, 15.45], [1.39, 5.87, 15.45], [1.4, 1.91, 15.46], [4.18, 1.91, 15.46], [2.79, 3.93, 16.85], [2.79, 7.92, 16.85], [0.0, 1.98, 16.85], [0.0, 5.95, 16.85], [0.0, 3.88, 16.85], [0.0, 7.84, 16.85], [1.4, 1.91, 18.24], [4.18, 1.91, 18.24], [4.19, 5.87, 18.25], [1.39, 5.87, 18.25], [0.0, 7.89, 19.64], [0.0, 3.95, 19.64], [2.79, 5.95, 19.64], [2.79, 1.98, 19.64], [2.79, 7.84, 19.64], [2.79, 3.88, 19.64], [4.16, 5.89, 21.08], [1.38, 5.89, 21.04], [1.43, 1.88, 21.09], [4.2, 1.9, 21.04], [2.8, 3.91, 22.42], [2.78, 0.04, 22.39], [0.02, 1.98, 22.44], [5.56, 5.93, 22.38], [0.02, 3.89, 22.36], [5.57, 7.83, 22.47], [1.35, 1.98, 23.93], [4.17, 1.99, 23.8], [4.28, 5.76, 23.96], [1.43, 5.8, 23.8], [5.54, 7.87, 25.17], [0.07, 3.92, 25.04], [2.7, 6.02, 25.12], [2.93, 2.01, 25.29], [2.83, 7.84, 24.93], [2.75, 3.84, 25.38], [1.33, 6.2, 26.5], [4.4, 1.81, 26.5], [2.76, 1.96, 48.16], [4.45, 1.18, 48.62], [5.35, 1.82, 46.92], [1.61, 1.14, 46.91], [2.57, 1.83, 45.3], [4.43, 1.16, 45.31], [5.36, 1.82, 43.71], [1.64, 1.16, 43.71], [2.57, 1.82, 42.11], [4.43, 1.16, 42.11], [5.36, 1.82, 40.51], [1.64, 1.16, 40.51], [2.57, 1.82, 38.91], [4.43, 1.16, 38.91], [5.36, 1.82, 37.32], [1.64, 1.16, 37.32], [2.57, 1.82, 35.72], [4.43, 1.16, 35.72], [5.36, 1.82, 34.12], [1.64, 1.16, 34.12], [2.56, 1.82, 32.51], [4.42, 1.16, 32.52], [5.33, 1.83, 30.91], [1.61, 1.16, 30.9], [2.5, 1.78, 29.25], [4.38, 1.15, 29.31], [5.23, 1.89, 27.7], [1.57, 1.16, 27.57], [0.9, 4.6, 48.16], [2.59, 3.82, 48.62], [3.49, 4.47, 46.92], [5.33, 3.78, 46.91], [0.71, 4.47, 45.3], [2.57, 3.8, 45.31], [3.5, 4.47, 43.71], [5.36, 3.8, 43.71], [0.71, 4.47, 42.11], [2.57, 3.8, 42.11], [3.5, 4.47, 40.51], [5.36, 3.8, 40.51], [0.71, 4.47, 38.91], [2.57, 3.8, 38.91], [3.5, 4.47, 37.32], [5.36, 3.8, 37.32], [0.71, 4.47, 35.72], [2.57, 3.8, 35.72], [3.5, 4.47, 34.12], [5.36, 3.8, 34.12], [0.71, 4.47, 32.55], [2.56, 3.8, 32.53], [3.5, 4.46, 30.93], [5.36, 3.8, 30.97], [0.73, 4.51, 29.43], [2.52, 3.76, 29.33], [3.69, 4.61, 28.11], [5.36, 3.82, 27.91], [4.62, 7.24, 48.16], [0.73, 6.46, 48.62], [1.63, 7.11, 46.92], [3.47, 6.43, 46.91], [4.43, 7.11, 45.3], [0.71, 6.45, 45.31], [1.64, 7.11, 43.71], [3.5, 6.44, 43.71], [4.43, 7.11, 42.11], [0.71, 6.44, 42.11], [1.64, 7.11, 40.51], [3.5, 6.44, 40.51], [4.43, 7.11, 38.91], [0.71, 6.44, 38.91], [1.64, 7.11, 37.32], [3.5, 6.44, 37.32], [4.43, 7.11, 35.72], [0.71, 6.44, 35.72], [1.64, 7.11, 34.12], [3.5, 6.44, 34.12], [4.44, 7.11, 32.52], [0.72, 6.45, 32.52], [1.66, 7.12, 30.93], [3.52, 6.45, 30.92], [4.49, 7.12, 29.34], [0.75, 6.46, 29.35], [1.71, 6.97, 27.68], [3.61, 6.46, 27.73]], "relaxed_positions_A": [[1.21, 2.05, 7.38], [4.34, 5.78, 7.38], [5.57, 7.88, 8.3], [5.55, 3.92, 8.55], [3.04, 5.9, 8.54], [2.51, 1.96, 8.54], [2.77, 7.87, 8.42], [2.8, 3.89, 8.53], [4.06, 5.95, 10.03], [1.21, 5.86, 9.73], [1.5, 1.87, 10.03], [4.34, 1.91, 9.75], [2.77, 3.93, 11.3], [2.8, 7.92, 11.29], [5.52, 1.98, 11.26], [0.05, 5.98, 11.26], [5.57, 3.87, 11.26], [0.02, 7.84, 11.27], [1.4, 1.91, 12.66], [4.18, 1.91, 12.66], [4.19, 5.87, 12.67], [1.39, 5.87, 12.67], [0.0, 7.89, 14.06], [0.0, 3.95, 14.06], [2.79, 5.95, 14.06], [2.79, 1.98, 14.06], [2.79, 7.84, 14.06], [2.79, 3.88, 14.06], [4.19, 5.87, 15.45], [1.39, 5.87, 15.45], [1.4, 1.91, 15.46], [4.18, 1.91, 15.46], [2.79, 3.93, 16.85], [2.79, 7.92, 16.85], [0.0, 1.98, 16.85], [0.0, 5.95, 16.85], [0.0, 3.88, 16.85], [0.0, 7.84, 16.85], [1.4, 1.91, 18.24], [4.18, 1.91, 18.24], [4.19, 5.87, 18.25], [1.39, 5.87, 18.25], [0.0, 7.89, 19.64], [0.0, 3.95, 19.64], [2.79, 5.95, 19.64], [2.79, 1.98, 19.64], [2.79, 7.84, 19.64], [2.79, 3.88, 19.64], [4.16, 5.89, 21.07], [1.38, 5.88, 21.02], [1.42, 1.88, 21.06], [4.18, 1.9, 21.02], [2.81, 3.91, 22.43], [2.79, 0.06, 22.39], [0.03, 2.0, 22.46], [5.56, 5.95, 22.38], [0.01, 3.89, 22.34], [5.57, 7.83, 22.45], [1.33, 1.98, 23.91], [4.16, 1.97, 23.78], [4.29, 5.77, 23.94], [1.44, 5.82, 23.78], [5.56, 7.89, 25.17], [0.1, 3.97, 25.05], [2.71, 6.04, 25.1], [2.95, 2.02, 25.32], [2.84, 7.84, 24.93], [2.77, 3.85, 25.36], [1.33, 6.18, 26.48], [4.37, 1.8, 26.51], [2.75, 1.93, 48.18], [4.45, 1.15, 48.64], [5.35, 1.8, 46.94], [1.6, 1.12, 46.92], [2.56, 1.8, 45.31], [4.42, 1.14, 45.32], [5.35, 1.8, 43.72], [1.63, 1.13, 43.72], [2.56, 1.8, 42.12], [4.42, 1.13, 42.12], [5.35, 1.8, 40.53], [1.63, 1.13, 40.53], [2.56, 1.8, 38.93], [4.42, 1.13, 38.93], [5.35, 1.8, 37.33], [1.63, 1.13, 37.33], [2.56, 1.8, 35.73], [4.42, 1.13, 35.73], [5.35, 1.8, 34.13], [1.63, 1.13, 34.13], [2.55, 1.8, 32.52], [4.41, 1.13, 32.53], [5.33, 1.8, 30.92], [1.61, 1.13, 30.91], [2.5, 1.75, 29.26], [4.38, 1.12, 29.32], [5.2, 1.88, 27.72], [1.56, 1.13, 27.57], [0.89, 4.57, 48.18], [2.59, 3.8, 48.64], [3.49, 4.44, 46.94], [5.32, 3.76, 46.92], [0.7, 4.44, 45.31], [2.56, 3.78, 45.32], [3.49, 4.44, 43.72], [5.35, 3.78, 43.72], [0.7, 4.44, 42.12], [2.56, 3.78, 42.12], [3.49, 4.44, 40.53], [5.35, 3.78, 40.53], [0.7, 4.44, 38.93], [2.56, 3.78, 38.93], [3.49, 4.44, 37.33], [5.35, 3.78, 37.33], [0.7, 4.44, 35.73], [2.56, 3.78, 35.73], [3.49, 4.44, 34.13], [5.35, 3.78, 34.13], [0.71, 4.44, 32.55], [2.56, 3.77, 32.54], [3.5, 4.44, 30.95], [5.35, 3.78, 30.97], [0.72, 4.48, 29.43], [2.51, 3.73, 29.35], [3.68, 4.58, 28.14], [5.37, 3.82, 27.88], [4.61, 7.22, 48.18], [0.73, 6.44, 48.64], [1.63, 7.08, 46.94], [3.46, 6.4, 46.92], [4.42, 7.09, 45.31], [0.7, 6.42, 45.32], [1.63, 7.08, 43.72], [3.49, 6.42, 43.72], [4.42, 7.08, 42.12], [0.7, 6.42, 42.12], [1.63, 7.08, 40.53], [3.49, 6.42, 40.53], [4.42, 7.08, 38.93], [0.7, 6.42, 38.93], [1.63, 7.08, 37.33], [3.49, 6.42, 37.33], [4.42, 7.08, 35.73], [0.7, 6.42, 35.73], [1.63, 7.08, 34.13], [3.49, 6.42, 34.13], [4.43, 7.08, 32.53], [0.71, 6.42, 32.53], [1.66, 7.09, 30.93], [3.51, 6.42, 30.93], [4.49, 7.1, 29.36], [0.75, 6.43, 29.34], [1.7, 6.94, 27.66], [3.6, 6.43, 27.73]], "largest_force_eV_per_A": 0.021}, "notes_on_the_results": {"warnings": ["BaSrTi₂O₆'s bare levels, and so the dipole, are those of its partly filled plane, and may be far from a real surface's. So may the line-up, where the crystals hardly bond.", "In r²SCAN's narrower gaps the two crystals' bands overlap, so charge that passes between them may make the offsets too small."]}, "run_times": ["structure search with the learned potential PET-MAD and D3 (154 atoms): 383 s on 16 vCPUs (Intel Xeon).", "r²SCAN+rVV10 potentials and edges of a bulk crystal in our DFT code, 2 runs (2 to 10 atoms): 6 to 10 s each on 16 vCPUs (AMD EPYC, Intel Xeon).", "HSE06 band edges of a bulk crystal in our DFT code, 2 runs (2 to 10 atoms): 7 to 11 s each on 16 vCPUs (AMD EPYC, Intel Xeon).", "r²SCAN+rVV10 relaxation of a slab in our DFT code, 3 runs (70 to 154 atoms): 70 to 280 s each on 16 vCPUs (Intel Xeon).", "r²SCAN+rVV10 single point of a slab in our DFT code, 3 runs (70 to 154 atoms): 28 to 235 s each on 16 vCPUs (Intel Xeon)."]}